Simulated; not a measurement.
{"series": "The (101) films of CuAl2 (θ phase) with both faces ending in Al that, as cut, lies 0.34 Å above the next layer, of Cu, with F on the upper face", "what_changes": "the thickness", "about": "These values are gathered from the members' own records, and the series may have further members that aren't given here. A pair of members is compared in the methods that have both. The methods disagree on it if two put it in opposite orders, each by more than any stated margin, and it's otherwise too close to tell if one is within that margin. Signs are counted likewise. A percentage is null where the mean size is within the margin. Agreement between methods doesn't show that they're right.", "quantities": [{"quantity": "the ballistic conductance per area along [1-1-1], in 1/(fΩ m²)", "methods_and_checks": ["Plane-wave DFT in VASP, for perfect, free-standing cuts through the crystal, relaxed in r²SCAN, and scaled to each other method's lattice. The cover has one atom in each repeat of the bare film, or 4.3 per nm². It's perfectly ordered, so it changes the bands but scatters nothing. Its atoms lie 4.9 Å apart, in rows that are 4.7 Å apart and run at 0° to [1-1-1] and 52° to [010]. Sizes are nominal. The ballistic conductance counts the open channels at 300 K, and isn't a resistivity. It hasn't been checked against measurements."], "members": [{"member": "0.75 nm, of Al8Cu4F", "r²SCAN": 0.595, "PBEsol": 0.614, "RPBE": 0.585}, {"member": "1.12 nm, of Al12Cu6F", "note": "Of the bare film. An atom moved by 0.6 Å from the ideal cut, so this has partly rebuilt itself, and may no longer have the named faces or the crystal's packing.", "r²SCAN": 0.454, "PBEsol": 0.464, "RPBE": 0.446}], "agreement": {"margin": 0.03, "all methods": {"on_each_member's_sign": {"agree": 2, "disagree": 0}, "on_each_pair's_order": {"agree": 1, "disagree": 0}}, "PBEsol against r²SCAN": {"on_each_member's_sign": {"agree": 2, "disagree": 0}, "on_each_pair's_order": {"agree": 1, "disagree": 0}, "mean_difference": 0.0145, "mean_absolute_difference_as_percent_of_the_mean_size": 2.8, "mean_absolute_difference_in_changes_between_members_as_percent_of_their_mean_size": 6.4}, "RPBE against r²SCAN": {"on_each_member's_sign": {"agree": 2, "disagree": 0}, "on_each_pair's_order": {"agree": 1, "disagree": 0}, "mean_difference": -0.009, "mean_absolute_difference_as_percent_of_the_mean_size": 1.7, "mean_absolute_difference_in_changes_between_members_as_percent_of_their_mean_size": 1.4}}}, {"quantity": "the ballistic conductance per area along [010], in 1/(fΩ m²)", "methods_and_checks": ["Plane-wave DFT in VASP, for perfect, free-standing cuts through the crystal, relaxed in r²SCAN, and scaled to each other method's lattice. The cover has one atom in each repeat of the bare film, or 4.3 per nm². It's perfectly ordered, so it changes the bands but scatters nothing. Its atoms lie 4.9 Å apart, in rows that are 4.7 Å apart and run at 0° to [1-1-1] and 52° to [010]. Sizes are nominal. The ballistic conductance counts the open channels at 300 K, and isn't a resistivity. It hasn't been checked against measurements."], "members": [{"member": "0.75 nm, of Al8Cu4F", "r²SCAN": 0.635, "PBEsol": 0.652, "RPBE": 0.624}, {"member": "1.12 nm, of Al12Cu6F", "note": "Of the bare film. An atom moved by 0.6 Å from the ideal cut, so this has partly rebuilt itself, and may no longer have the named faces or the crystal's packing.", "r²SCAN": 0.484, "PBEsol": 0.506, "RPBE": 0.492}], "agreement": {"margin": 0.03, "all methods": {"on_each_member's_sign": {"agree": 2, "disagree": 0}, "on_each_pair's_order": {"agree": 1, "disagree": 0}}, "PBEsol against r²SCAN": {"on_each_member's_sign": {"agree": 2, "disagree": 0}, "on_each_pair's_order": {"agree": 1, "disagree": 0}, "mean_difference": 0.0195, "mean_absolute_difference_as_percent_of_the_mean_size": 3.5, "mean_absolute_difference_in_changes_between_members_as_percent_of_their_mean_size": 3.3}, "RPBE against r²SCAN": {"on_each_member's_sign": {"agree": 2, "disagree": 0}, "on_each_pair's_order": {"agree": 1, "disagree": 0}, "mean_difference": -0.0015, "mean_absolute_difference_as_percent_of_the_mean_size": 1.7, "mean_absolute_difference_in_changes_between_members_as_percent_of_their_mean_size": 12.6}}}, {"quantity": "the adsorption energy over half a molecule, in eV", "methods_and_checks": ["Plane-wave DFT in VASP, for perfect, free-standing cuts through the crystal, relaxed in r²SCAN, and scaled to each other method's lattice. The cover has one atom in each repeat of the bare film, or 4.3 per nm². It's perfectly ordered, so it changes the bands but scatters nothing. Its atoms lie 4.9 Å apart, in rows that are 4.7 Å apart and run at 0° to [1-1-1] and 52° to [010]. Sizes are nominal. The ballistic conductance counts the open channels at 300 K, and isn't a resistivity. It hasn't been checked against measurements."], "members": [{"member": "0.75 nm, of Al8Cu4F", "r²SCAN": -4.41, "PBEsol": -4.16, "RPBE": -3.99}, {"member": "1.12 nm, of Al12Cu6F", "note": "Of the bare film. An atom moved by 0.6 Å from the ideal cut, so this has partly rebuilt itself, and may no longer have the named faces or the crystal's packing.", "r²SCAN": -4.46, "PBEsol": -4.22, "RPBE": -4.08}], "agreement": {"margin": 0.03, "all methods": {"on_each_member's_sign": {"agree": 2, "disagree": 0}, "on_each_pair's_order": {"agree": 1, "disagree": 0}}, "PBEsol against r²SCAN": {"on_each_member's_sign": {"agree": 2, "disagree": 0}, "on_each_pair's_order": {"agree": 1, "disagree": 0}, "mean_difference": 0.245, "mean_absolute_difference_as_percent_of_the_mean_size": 5.5, "mean_absolute_difference_in_changes_between_members_as_percent_of_their_mean_size": 20.0}, "RPBE against r²SCAN": {"on_each_member's_sign": {"agree": 2, "disagree": 0}, "on_each_pair's_order": {"agree": 1, "disagree": 0}, "mean_difference": 0.4, "mean_absolute_difference_as_percent_of_the_mean_size": 9.0, "mean_absolute_difference_in_changes_between_members_as_percent_of_their_mean_size": 80.0}}}]}